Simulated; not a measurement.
{"material": "Fm-3m YB₁₂(100) on P2₁/c Ca₃WO₆(010)", "family": "metals on semiconductors and insulators", "design": {"substrate": "Ca3WO6", "film": "YB12", "fit": 1}, "method": "One abrupt interface between two stoichiometric slabs in vacuum, at 0 K, with the film strained to the substrate. Indices are on the axes of each space group's standard setting. Each crystal was relaxed beforehand in r²SCAN+rVV10 in VASP. The learned potential PET-MAD ranked its faces and endings, and with D3 chose the arrangement, and but for magnetic metals and some other magnets set the film's thinning and inner displacements and each slab's far face, which DFT holds as they are. r²SCAN+rVV10 in our DFT code (PAW, 480 eV, dipole correction) relaxed up to 6 Å on each side of the interface, and the same atoms of each slab alone, for up to three pairs of endings. The values are those of the pair with the highest work of separation less the cost of its two cuts, which is the potential's less what the bare slabs gain in DFT. Band edges are those of the unstrained bulk crystals in HSE06, plus any spin–orbit shift from r²SCAN in VASP, lined up by the atoms' potentials in each slab's middle, and followed to the interface along any field there.", "check_against_measurements": {"summary": "The barriers were compared with published measurements on 249 pairs, whatever face was measured and with a pair's two barriers related by its measured gap, and were 0.45 eV off for electrons and 0.53 for holes (root mean square), with the largest misses on wide gaps. Their differences between two substrates under one metal beat predicting none, though for electrons only narrowly without the gaps of over 5 eV, but those between two metals on one substrate didn't: they were 0.44 eV off against 0.38, though 70% of those measured at 0.2 eV or more had the right sign. The works were compared with those of 62 pairs, mostly from liquid drops on ceramics or glass and then raised by 28% (the median by which the solid metals' calculated surface energies exceed their liquids' measured surface tensions), and were 0.76 J/m² too high on average, most of all on nitrides, SiC and diamond, and their differences were worse than predicting none (1.04 against 0.54 J/m²). The dipole is unchecked. Where two metals' barriers were calculated to differ by 0.65 eV or more, the measured difference was typically a third of that, so a ranking of metals is the calculation's, and may not hold in real contacts. The 25 electron barriers that were calculated at 0.6 eV or less, with 1.5 eV or more for holes, were 0.5 eV too low on average. About a fifth of the library was added after this comparison: most of its magnets, ordered alloys and semimetals, every crystal of over 24 atoms, and those with Pr, Nd or a noble gas. Eleven electron barriers with those metals, seven of them Cr's, were then 0.77 eV off, or 0.43 without Cr on BN, which was 2.2 eV too low. Three more were stopped unfinished.", "properties": {"electron barrier": {"bar": "missed, with an error in a change of substrate of 0.63 eV, against a bar of 0.40 and 1.31 for predicting no change", "least_change_taken_as_resolved": "0.65 eV"}, "hole barrier": {"bar": "missed, with an error in a change of substrate of 0.80 eV, against a bar of 0.40 and 1.71 for predicting no change", "least_change_taken_as_resolved": "0.8 eV"}}, "failed": {"a barrier's change between two metals on one substrate": "an error of 0.44 eV, against a bar of 0.40 and 0.38 for predicting no change", "work of separation": "an error in a change of 1.04 J/m², against a bar of 0.45 and 0.54 for predicting no change"}}, "known_limit": "Against measurements of liquid metals on crystals with a gap, this method's works of separation did worse than predicting no change. They are those of ideal, clean faces, and can be many times the measured ones, above all on diamond, SiC and nitrides.", "warnings": ["Nothing tests how far the two crystals would react in time, or whether this interface could be grown. Other faces, endings or oxygen contents can give very different values."], "substrate": {"formula": "Ca3WO6", "space_group": "P2_1/c", "lattice_lengths_A": [5.518, 5.811, 9.664], "face": "(010)", "cells_in_the_ending": 1, "outer_planes_before_relaxing": "O₂, CaO at 1.0 Å, CaW at 1.3 Å, CaO at 1.6 Å", "on_the_relaxed_bare_face": "each element's outermost atom lies at a depth of 0.0 Å for O, 0.7 Å for Ca and 1.2 Å for W", "hse06_gap_eV": 4.62, "r2scan_rvv10_gap_without_spin_orbit_coupling_eV": 3.63, "spin_orbit_coupling_included": true, "bare_ionisation_energy_eV": 7.36, "bare_electron_affinity_eV": 2.74}, "film": {"formula": "YB12", "space_group": "Fm-3m", "lattice_lengths_A": [7.488, 7.488, 7.488], "face": "(100)", "cells_in_the_ending": 1, "outer_planes_before_relaxing": "B₄, B₄ at 1.2 Å, YB₄ at 2.5 Å", "on_the_relaxed_bare_face": "each element's outermost atom lies at a depth of 0.0 Å for B and 2.6 Å for Y", "note": "The lattice lengths are the unstrained crystal's, and the bare levels the strained film's.", "bare_work_function_eV": 5.24}, "fit": "3 cells of YB₁₂(100) on 2 of Ca₃WO₆(010), with [011] along [100], in 87.9 Å² and 257 atoms; the film is strained by +4.2% and +0.3% in the plane and −1.1% along its normal", "values": {"electron_barrier_eV": 0.35, "hole_barrier_eV": 4.27, "work_of_separation_J_per_m2": 1.97, "shortest_distance_across_A": 1.37, "interface_dipole_eV": 2.15}, "standard_errors": {}, "definitions": {"electron_barrier_eV": "The substrate's conduction edge less the Fermi level.", "hole_barrier_eV": "The Fermi level less the substrate's valence edge.", "work_of_separation_J_per_m2": "The energy to part the interface into two relaxed slabs, with the film still strained.", "shortest_distance_across_A": "The shortest distance between an atom of the substrate and one of the film.", "interface_dipole_eV": "How far joining raises the film's levels against the substrate's, from where a common vacuum level puts them."}, "search": ["the learned potential PET-MAD, with D3's dispersion, relaxed 64 placings of 4 pairs of endings, and has a work of separation of 2.21 J/m² for this one", "Ca₃WO₆ ends, before relaxing and in one cell of its face, in O₂, CaO at 1.0 Å, CaW at 1.3 Å, CaO at 1.6 Å", "YB₁₂ ends, before relaxing and in one cell of its face, in B₄, B₄ at 1.2 Å, YB₄ at 2.5 Å"], "other_endings": ["in the same DFT with Ca₃WO₆ ending in O, O at 0.6 Å, CaO at 1.3 Å, CaW at 1.6 Å (the cut goes through a plane of O₂, and leaves it partly filled, with O), which ranks 0.32 J/m² behind: electron barrier 0.68 eV, hole barrier 3.94 eV, dipole +1.75 eV and work of separation 1.69 J/m², with a bare ionisation energy of 7.42 eV for Ca₃WO₆ and B–O nearest across (its joined cell's furthest atom, of O, moved 0.88 Å)", "in the same DFT with YB₁₂ ending in YB₄, B₄ at 1.3 Å, B₄ at 2.5 Å, which ranks 0.55 J/m² behind: electron barrier 0.22 eV, hole barrier 4.40 eV, dipole +0.65 eV and work of separation 1.44 J/m², with a bare work function of 3.62 eV for YB₁₂ and B–O nearest across (its joined cell's furthest atom, of O, moved 0.72 Å; less sure, for charge in r²SCAN's own bands)"], "bonding": "shortest distance across 1.37 Å (B–O, the film's atom first); contacts within 1.17 times their covalent radii and 0.7 Å of both atoms' shortest: B–O 9.1 per nm² at 1.37–1.55 Å, B–W 2.3 per nm² at 2.19–2.32 Å, B–Ca 5.7 per nm² at 2.47–2.99 Å", "structure": {"cell_A": [[5.518, 0.0, 0.0], [-0.098, 15.934, 0.0], [0.0, 0.0, 44.8]], "symbols": "O O Ca O Ca W O Ca O O O O Ca O Ca W O Ca O O O O Ca O Ca W O Ca O O O O Ca O Ca W O Ca O O O O Ca O Ca W O Ca O O O O Ca O Ca W O Ca O O O O Ca O Ca W O Ca O O O O Ca O Ca W O Ca O O O O Ca O Ca W O Ca O O O O Ca O Ca W O Ca O O O O Ca O Ca W O Ca O O O O Ca O Ca W O Ca O O O O Ca O Ca W O Ca O O O O Ca O Ca W O Ca O O Y B B B B B B B B B B B B Y B B B B B B B B B B B B Y B B B B B B B B B B B B Y B B B B B B B B B B B B Y B B B B B B B B B B B B Y B B B B B B B B B B B B Y B B B B B B B B B B B B Y B B B B B B B B B B B B Y B B B B B B B B B B B B", "substrate_atoms": 140, "positions_from_the_learned_potential_A": [[0.61, 3.94, 7.24], [1.23, 0.2, 7.33], [0.15, 5.95, 7.96], [3.31, 1.77, 7.77], [2.67, 3.96, 7.91], [2.68, 0.15, 8.42], [2.41, 6.21, 8.4], [-0.0, 2.08, 8.23], [4.42, 7.69, 8.95], [4.51, 4.57, 9.51], [1.94, 0.57, 10.01], [1.61, 3.69, 10.03], [2.81, 5.79, 10.75], [4.9, 2.21, 10.66], [5.45, 0.04, 11.05], [-0.0, 3.99, 11.0], [0.58, 5.82, 11.32], [2.71, 2.2, 11.47], [3.95, 4.34, 12.11], [3.63, 7.4, 12.35], [0.9, 3.42, 12.65], [1.19, 0.4, 12.94], [5.39, 6.02, 13.61], [3.39, 1.79, 13.64], [2.73, 3.98, 13.95], [2.76, 0.0, 13.95], [2.08, 6.17, 14.26], [0.08, 1.94, 14.3], [4.28, 7.56, 14.97], [4.57, 4.55, 15.26], [1.84, 0.57, 15.56], [1.55, 3.58, 15.84], [2.81, 5.93, 16.51], [4.87, 2.19, 16.55], [0.0, 0.0, 16.86], [-0.02, 3.98, 16.86], [0.6, 5.78, 17.17], [2.65, 2.04, 17.21], [3.92, 4.39, 17.87], [3.63, 7.4, 18.16], [0.9, 3.42, 18.46], [1.19, 0.4, 18.75], [5.39, 6.02, 19.42], [3.39, 1.79, 19.45], [2.73, 3.98, 19.76], [2.76, 0.0, 19.76], [2.08, 6.17, 20.08], [0.08, 1.94, 20.11], [4.28, 7.56, 20.78], [4.57, 4.55, 21.07], [1.85, 0.53, 21.44], [1.56, 3.61, 21.69], [2.79, 5.94, 22.27], [4.93, 2.17, 22.38], [5.41, 15.91, 22.76], [5.48, 4.0, 22.67], [0.6, 5.78, 23.01], [2.72, 2.09, 22.93], [3.85, 4.34, 23.6], [3.61, 7.18, 24.06], [0.79, 3.5, 24.39], [1.06, 0.42, 24.86], [5.44, 6.05, 25.21], [3.39, 1.78, 25.18], [2.69, 4.08, 25.46], [2.68, 0.07, 25.66], [2.05, 6.3, 26.19], [-0.01, 2.06, 26.14], [4.52, 7.8, 26.35], [4.53, 4.75, 26.84], [0.56, 11.9, 7.24], [1.18, 8.17, 7.33], [0.1, 13.92, 7.96], [3.26, 9.74, 7.77], [2.62, 11.93, 7.91], [2.63, 8.12, 8.42], [2.37, 14.18, 8.4], [-0.05, 10.05, 8.23], [4.37, 15.66, 8.95], [4.46, 12.54, 9.51], [1.89, 8.54, 10.01], [1.56, 11.65, 10.03], [2.77, 13.76, 10.75], [4.85, 10.18, 10.66], [5.4, 8.01, 11.05], [-0.05, 11.96, 11.0], [0.53, 13.78, 11.32], [2.66, 10.16, 11.47], [3.9, 12.31, 12.11], [3.58, 15.37, 12.35], [0.85, 11.38, 12.65], [1.14, 8.37, 12.94], [5.34, 13.99, 13.61], [3.34, 9.76, 13.64], [2.69, 11.95, 13.95], [2.71, 7.97, 13.95], [2.03, 14.14, 14.26], [0.03, 9.91, 14.3], [4.23, 15.53, 14.97], [4.52, 12.52, 15.26], [1.79, 8.53, 15.56], [1.5, 11.55, 15.84], [2.77, 13.89, 16.51], [4.82, 10.16, 16.55], [-0.05, 7.97, 16.86], [-0.07, 11.95, 16.86], [0.55, 13.75, 17.17], [2.61, 10.01, 17.21], [3.87, 12.35, 17.87], [3.58, 15.37, 18.16], [0.85, 11.38, 18.46], [1.14, 8.37, 18.75], [5.34, 13.99, 19.42], [3.34, 9.76, 19.45], [2.69, 11.95, 19.76], [2.71, 7.97, 19.76], [2.03, 14.14, 20.08], [0.03, 9.91, 20.11], [4.23, 15.53, 20.78], [4.52, 12.52, 21.07], [1.77, 8.5, 21.4], [1.46, 11.6, 21.6], [2.74, 13.94, 22.31], [4.82, 10.14, 22.3], [5.42, 7.97, 22.67], [5.41, 11.95, 22.64], [0.56, 13.72, 23.06], [2.6, 10.1, 22.81], [3.82, 12.34, 23.61], [3.62, 15.23, 24.18], [0.81, 11.27, 24.2], [1.09, 8.3, 24.6], [5.22, 13.79, 25.25], [3.36, 9.74, 24.94], [2.55, 11.92, 25.44], [2.7, 8.11, 25.5], [1.89, 14.03, 25.93], [0.01, 9.92, 25.92], [4.33, 15.22, 26.79], [4.55, 11.9, 26.4], [3.14, 4.71, 37.45], [4.19, 7.64, 37.52], [2.49, 7.46, 37.29], [0.03, 3.63, 37.56], [0.25, 5.27, 37.31], [1.39, 6.34, 36.5], [5.03, 2.87, 36.11], [1.31, 2.97, 36.4], [4.9, 6.42, 36.38], [2.22, 5.56, 35.16], [4.1, 3.75, 34.94], [2.23, 3.77, 35.1], [4.05, 5.55, 35.1], [0.36, 7.32, 33.86], [1.28, 4.75, 33.86], [5.02, 4.76, 33.83], [3.08, 6.45, 33.85], [3.08, 2.83, 33.84], [4.07, 3.77, 32.66], [2.2, 5.57, 32.57], [4.03, 5.57, 32.58], [2.19, 3.78, 32.64], [5.01, 2.89, 31.45], [1.26, 6.44, 31.4], [4.92, 6.41, 31.37], [1.33, 2.92, 31.38], [3.15, 4.64, 30.31], [3.95, 7.38, 30.21], [2.15, 7.33, 30.13], [0.35, 3.81, 30.17], [0.39, 5.51, 30.17], [0.97, 6.55, 28.75], [5.14, 2.84, 28.8], [1.43, 3.05, 28.98], [4.75, 6.3, 29.09], [1.93, 5.73, 27.55], [4.06, 3.66, 27.77], [2.43, 4.05, 27.95], [3.76, 5.36, 27.97], [3.07, 15.33, 37.45], [4.22, 2.33, 37.52], [2.53, 2.14, 37.29], [-0.04, 14.25, 37.56], [0.19, 15.9, 37.31], [1.42, 1.03, 36.5], [4.96, 13.49, 36.11], [1.25, 13.59, 36.4], [4.93, 1.11, 36.38], [2.25, 0.25, 35.16], [4.03, 14.37, 34.94], [2.16, 14.4, 35.1], [4.08, 0.24, 35.1], [0.39, 2.01, 33.86], [1.21, 15.37, 33.86], [4.96, 15.39, 33.83], [3.11, 1.14, 33.85], [3.01, 13.46, 33.84], [4.0, 14.39, 32.66], [2.23, 0.26, 32.57], [4.06, 0.26, 32.58], [2.13, 14.4, 32.64], [4.9, 13.57, 31.39], [1.34, 1.13, 31.39], [5.01, 1.1, 31.37], [1.2, 13.53, 31.45], [3.09, 15.36, 30.24], [4.11, 2.06, 30.13], [2.31, 2.02, 30.14], [0.46, 14.43, 30.12], [0.5, 0.21, 30.12], [1.31, 1.22, 28.83], [4.75, 13.66, 29.02], [0.96, 13.39, 28.67], [5.03, 1.09, 28.91], [2.32, 0.24, 27.78], [3.63, 14.43, 27.88], [1.99, 14.15, 27.4], [4.01, 0.32, 27.78], [3.11, 10.02, 37.45], [4.16, 12.95, 37.52], [2.46, 12.77, 37.29], [-0.01, 8.94, 37.56], [0.22, 10.58, 37.31], [1.36, 11.65, 36.5], [5.0, 8.18, 36.11], [1.28, 8.28, 36.4], [4.87, 11.73, 36.38], [2.19, 10.87, 35.16], [4.06, 9.06, 34.94], [2.2, 9.09, 35.1], [4.01, 10.86, 35.1], [0.33, 12.64, 33.86], [1.25, 10.06, 33.86], [4.99, 10.08, 33.83], [3.04, 11.76, 33.85], [3.04, 8.15, 33.84], [4.04, 9.08, 32.66], [2.17, 10.88, 32.57], [4.0, 10.88, 32.58], [2.16, 9.09, 32.64], [4.92, 8.2, 31.46], [1.22, 11.72, 31.32], [4.86, 11.76, 31.36], [1.22, 8.25, 31.38], [3.04, 9.97, 30.19], [3.89, 12.73, 30.21], [2.09, 12.77, 30.12], [0.2, 9.1, 30.12], [0.22, 10.81, 30.12], [1.3, 11.66, 28.93], [5.05, 7.99, 28.84], [1.28, 8.26, 28.87], [5.01, 11.94, 28.91], [2.4, 10.81, 27.85], [3.98, 8.24, 27.53], [2.33, 9.08, 27.67], [3.96, 11.59, 27.59]], "relaxed_positions_A": [[0.61, 3.94, 7.24], [1.23, 0.2, 7.33], [0.15, 5.95, 7.96], [3.31, 1.77, 7.77], [2.67, 3.96, 7.91], [2.68, 0.15, 8.42], [2.41, 6.21, 8.4], [-0.0, 2.08, 8.23], [4.42, 7.69, 8.95], [4.51, 4.57, 9.51], [1.94, 0.57, 10.01], [1.61, 3.69, 10.03], [2.81, 5.79, 10.75], [4.9, 2.21, 10.66], [5.45, 0.04, 11.05], [-0.0, 3.99, 11.0], [0.58, 5.82, 11.32], [2.71, 2.2, 11.47], [3.95, 4.34, 12.11], [3.63, 7.4, 12.35], [0.9, 3.42, 12.65], [1.19, 0.4, 12.94], [5.39, 6.02, 13.61], [3.39, 1.79, 13.64], [2.73, 3.98, 13.95], [2.76, 0.0, 13.95], [2.08, 6.17, 14.26], [0.08, 1.94, 14.3], [4.28, 7.56, 14.97], [4.57, 4.55, 15.26], [1.84, 0.57, 15.56], [1.55, 3.58, 15.84], [2.81, 5.93, 16.51], [4.87, 2.19, 16.55], [0.0, 0.0, 16.86], [-0.02, 3.98, 16.86], [0.6, 5.78, 17.17], [2.65, 2.04, 17.21], [3.92, 4.39, 17.87], [3.63, 7.4, 18.16], [0.9, 3.42, 18.46], [1.19, 0.4, 18.75], [5.39, 6.02, 19.42], [3.39, 1.79, 19.45], [2.73, 3.98, 19.76], [2.76, 0.0, 19.76], [2.08, 6.17, 20.08], [0.08, 1.94, 20.11], [4.28, 7.56, 20.78], [4.57, 4.55, 21.07], [1.85, 0.53, 21.41], [1.54, 3.58, 21.65], [2.8, 5.93, 22.3], [4.92, 2.15, 22.35], [5.41, 15.92, 22.79], [5.49, 3.97, 22.68], [0.6, 5.75, 23.03], [2.72, 2.11, 22.97], [3.84, 4.28, 23.57], [3.61, 7.19, 24.02], [0.83, 3.43, 24.33], [1.07, 0.45, 24.89], [5.48, 6.13, 25.26], [3.42, 1.78, 25.21], [2.72, 4.13, 25.47], [2.7, 0.08, 25.64], [2.09, 6.37, 26.22], [0.03, 2.14, 26.21], [4.53, 7.83, 26.39], [4.52, 4.76, 26.8], [0.56, 11.9, 7.24], [1.18, 8.17, 7.33], [0.1, 13.92, 7.96], [3.26, 9.74, 7.77], [2.62, 11.93, 7.91], [2.63, 8.12, 8.42], [2.37, 14.18, 8.4], [-0.05, 10.05, 8.23], [4.37, 15.66, 8.95], [4.46, 12.54, 9.51], [1.89, 8.54, 10.01], [1.56, 11.65, 10.03], [2.77, 13.76, 10.75], [4.85, 10.18, 10.66], [5.4, 8.01, 11.05], [-0.05, 11.96, 11.0], [0.53, 13.78, 11.32], [2.66, 10.16, 11.47], [3.9, 12.31, 12.11], [3.58, 15.37, 12.35], [0.85, 11.38, 12.65], [1.14, 8.37, 12.94], [5.34, 13.99, 13.61], [3.34, 9.76, 13.64], [2.69, 11.95, 13.95], [2.71, 7.97, 13.95], [2.03, 14.14, 14.26], [0.03, 9.91, 14.3], [4.23, 15.53, 14.97], [4.52, 12.52, 15.26], [1.79, 8.53, 15.56], [1.5, 11.55, 15.84], [2.77, 13.89, 16.51], [4.82, 10.16, 16.55], [-0.05, 7.97, 16.86], [-0.07, 11.95, 16.86], [0.55, 13.75, 17.17], [2.61, 10.01, 17.21], [3.87, 12.35, 17.87], [3.58, 15.37, 18.16], [0.85, 11.38, 18.46], [1.14, 8.37, 18.75], [5.34, 13.99, 19.42], [3.34, 9.76, 19.45], [2.69, 11.95, 19.76], [2.71, 7.97, 19.76], [2.03, 14.14, 20.08], [0.03, 9.91, 20.11], [4.23, 15.53, 20.78], [4.52, 12.52, 21.07], [1.76, 8.51, 21.36], [1.46, 11.56, 21.58], [2.75, 13.91, 22.33], [4.8, 10.14, 22.3], [5.4, 7.95, 22.7], [5.41, 11.93, 22.65], [0.56, 13.72, 23.04], [2.58, 10.04, 22.87], [3.83, 12.32, 23.62], [3.6, 15.22, 24.15], [0.85, 11.29, 24.18], [1.14, 8.35, 24.52], [5.26, 13.78, 25.27], [3.41, 9.76, 24.98], [2.59, 11.9, 25.49], [2.7, 8.16, 25.56], [1.93, 14.02, 25.94], [0.04, 9.92, 25.88], [4.33, 15.22, 26.75], [4.59, 11.91, 26.39], [3.16, 4.68, 37.48], [4.2, 7.61, 37.55], [2.51, 7.43, 37.32], [0.04, 3.6, 37.59], [0.27, 5.25, 37.33], [1.41, 6.31, 36.53], [5.05, 2.85, 36.13], [1.33, 2.94, 36.42], [4.91, 6.39, 36.4], [2.24, 5.54, 35.19], [4.11, 3.72, 34.96], [2.24, 3.75, 35.12], [4.06, 5.53, 35.13], [0.38, 7.3, 33.88], [1.3, 4.72, 33.88], [5.04, 4.74, 33.85], [3.09, 6.42, 33.87], [3.09, 2.81, 33.86], [4.08, 3.74, 32.68], [2.22, 5.54, 32.59], [4.05, 5.54, 32.61], [2.21, 3.75, 32.66], [5.01, 2.89, 31.45], [1.29, 6.4, 31.4], [4.94, 6.39, 31.38], [1.34, 2.89, 31.43], [3.15, 4.6, 30.3], [3.95, 7.36, 30.24], [2.15, 7.33, 30.15], [0.39, 3.79, 30.2], [0.41, 5.48, 30.19], [1.0, 6.52, 28.77], [5.11, 2.85, 28.86], [1.41, 3.01, 28.96], [4.75, 6.27, 29.11], [1.99, 5.72, 27.57], [4.04, 3.66, 27.79], [2.39, 3.99, 27.91], [3.75, 5.36, 27.96], [3.09, 15.3, 37.48], [4.24, 2.3, 37.55], [2.54, 2.12, 37.32], [-0.02, 14.23, 37.59], [0.2, 15.87, 37.33], [1.44, 1.0, 36.53], [4.98, 13.47, 36.13], [1.26, 13.56, 36.42], [4.95, 1.08, 36.4], [2.27, 0.22, 35.19], [4.05, 14.34, 34.96], [2.18, 14.37, 35.12], [4.1, 0.21, 35.13], [0.41, 1.99, 33.88], [1.23, 15.34, 33.88], [4.97, 15.36, 33.85], [3.13, 1.11, 33.87], [3.03, 13.43, 33.86], [4.02, 14.36, 32.68], [2.25, 0.23, 32.59], [4.08, 0.23, 32.61], [2.14, 14.37, 32.66], [4.92, 13.54, 31.44], [1.36, 1.09, 31.4], [5.02, 1.08, 31.4], [1.23, 13.52, 31.44], [3.08, 15.33, 30.25], [4.11, 2.02, 30.15], [2.31, 2.0, 30.16], [0.42, 14.41, 30.14], [0.48, 0.19, 30.13], [1.35, 1.17, 28.85], [4.76, 13.63, 28.99], [0.97, 13.38, 28.66], [5.06, 1.1, 28.9], [2.35, 0.22, 27.79], [3.67, 14.39, 27.86], [2.03, 14.11, 27.42], [4.04, 0.29, 27.79], [3.12, 9.99, 37.48], [4.17, 12.92, 37.55], [2.48, 12.74, 37.32], [0.01, 8.92, 37.59], [0.24, 10.56, 37.33], [1.38, 11.62, 36.53], [5.01, 8.16, 36.13], [1.3, 8.25, 36.42], [4.88, 11.7, 36.4], [2.2, 10.85, 35.19], [4.08, 9.03, 34.96], [2.21, 9.06, 35.12], [4.03, 10.84, 35.13], [0.35, 12.61, 33.88], [1.26, 10.03, 33.88], [5.01, 10.05, 33.85], [3.06, 11.73, 33.87], [3.06, 8.12, 33.86], [4.05, 9.05, 32.68], [2.18, 10.85, 32.59], [4.01, 10.85, 32.61], [2.18, 9.06, 32.66], [4.92, 8.2, 31.46], [1.24, 11.7, 31.37], [4.88, 11.72, 31.38], [1.23, 8.22, 31.43], [3.03, 9.95, 30.2], [3.93, 12.7, 30.22], [2.13, 12.71, 30.13], [0.26, 9.09, 30.14], [0.27, 10.8, 30.14], [1.32, 11.65, 28.9], [5.05, 7.98, 28.88], [1.3, 8.24, 28.86], [5.05, 11.91, 28.9], [2.44, 10.82, 27.86], [3.99, 8.26, 27.57], [2.3, 9.08, 27.65], [4.0, 11.57, 27.59]], "largest_force_eV_per_A": 0.022}, "run_times": ["structure search with the learned potential PET-MAD and D3 (257 atoms): 1,051 s on 16 vCPUs (AMD EPYC).", "r²SCAN+rVV10 potentials and edges of a bulk crystal in our DFT code (20 atoms): 10 s on 16 vCPUs (Intel Xeon).", "HSE06 band edges of a bulk crystal in our DFT code (20 atoms): 14 s on 60 vCPUs (Intel Xeon).", "r²SCAN+rVV10 relaxation of a slab in our DFT code, 7 runs (117 to 257 atoms): 175 to 2,543 s each on 16 vCPUs (AMD EPYC, Intel Xeon).", "r²SCAN+rVV10 single point of a slab in our DFT code, 7 runs (117 to 257 atoms): 67 to 520 s each on 16 vCPUs (Intel Xeon)."]}